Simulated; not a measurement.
{"subject": "Segregation of Pd to the (20-21)[1-210] symmetric tilt boundary of Ru (hcp)", "series": ["Guests at the (20-21)[1-210] symmetric tilt boundary of Ru (hcp), in which the guest changes", "Pd at the grain boundaries of Ru (hcp), in which the boundary changes", "Pd at the (20-21)[1-210] symmetric tilt boundary of hcp metals, in which the host changes"], "method": "Plane-wave PAW r²SCAN, at a cutoff of 450 eV, with no spin–orbit coupling, zero-point energy or entropy. The periodic cell has 132 sites and one guest for every 0.72 nm² of the boundary, 8.1 Å from its images. Its size is fixed, and its second boundary, whose atoms are held, is 12.5 Å away. The learned potential PET-MAD proposed forms at the boundary from 23 starts. r²SCAN relaxed 6 of those forms, mostly the likeliest to be lowest. The perfect crystal, in a cell of 96 sites, was searched likewise. The starts had the guest both on sites and in holes, and an atom that it replaces goes to the perfect crystal. A guest beside a vacancy wasn't tried, and a large one may lie lower there. Relaxations ran to 0.015 eV/Å, looser than the program's default, on 5 k-points with a Gaussian smearing of 0.25 eV. Each energy is a single point on 33 k-points, at a smearing of 0.15 eV, with a search for lower electronic states, extrapolated to no smearing. In those the program solves a few k-points and interpolates to the rest, which isn't its default, and the search's trials take a coarser mesh. The other cells' meshes are about as dense. The other methods are such single points on r²SCAN's lowest structures, scaled to their own volume of Ru: PBEsol (360 eV, lengths × 0.9954) and RPBE (360 eV, lengths × 1.0116). Neighbours are an element's atoms up to 1.25 times as far as its nearest. A segregation energy is a form's energy less that of the guest's lowest form in the perfect crystal, so a negative one means that the boundary binds it. Whether the guest would dissolve or precipitate isn't tested.", "known_errors": "In our tests on 14 cases in metals, twice the area moved the lowest segregation energy by 0.04 eV on average (6% of the mean size, and at most 0.20 eV), and the change in the work of separation by 0.05 eV on average (5% of the mean size, and at most 0.39 eV). Harder searches on other potentials found a form over 0.05 eV lower, in the bulk or at the boundary, in none of 40 random cases, and on the faces in 1 of 40.", "lab_check": "This sort missed its lab check, of segregation energies in metals. Differences between guests' enthalpies in one metal were off by 0.43 eV, or 139% of their measured size. The median of three of our higher-energy boundaries stood for a polycrystal. Ours is the lowest site's energy at 0 K, while a measurement is made hot, and averages over many sites.", "clean_boundary": {"method": "r²SCAN", "crystal": "hcp", "disorientation_deg": 30.73, "energy_J_m2": 1.03, "excess_volume_A": 0.12, "work_of_separation_J_m2": 5.5, "roomiest_hole_radius_A": 2.03, "roomiest_hole_radius_in_the_bulk_A": 1.89, "repeat_in_coincidence_cells": 1, "found_by": "A search of 1,447 trials on interatomic potentials, ranked by the learned PET-MAD, varied the grains' slide, the boundary's number of atoms and its repeat, at the crystal's composition. r²SCAN relaxed the lowest candidates, and this is the lowest of those that ended soundly, or the simplest that ties with it."}, "in_the_perfect_crystal": [{"form": "in place of Ru", "r²SCAN": {"site_without_the_guest": {"neighbours": "12 Ru at a mean 2.67 Å", "Voronoi_volume_A3": 13.5}, "guest_to_neighbours_A": {"Ru": [2.67, 2.67, 2.67, 2.67, 2.67, 2.67, 2.72, 2.72, 2.72, 2.72, 2.72, 2.72]}, "guest_Voronoi_volume_A3": 13.9, "largest_move_of_the_host_A": 0.03, "guest_Bader_charge_e": -0.28}}], "at_the_boundary": [{"form": "in place of Ru, on the plane (the roomiest site)", "such_places_per_nm2": 4.18, "r²SCAN": {"site_without_the_guest": {"neighbours": "12 Ru at a mean 2.73 Å", "Voronoi_volume_A3": 14.7}, "guest_to_neighbours_A": {"Ru": [2.71, 2.71, 2.71, 2.71, 2.74, 2.75, 2.8, 2.8, 2.81, 2.81, 2.82, 2.82]}, "guest_Voronoi_volume_A3": 15.2, "largest_move_of_the_host_A": 0.05, "guest_Bader_charge_e": -0.27, "segregation_energy_eV": -0.58}}, {"form": "in place of Ru, 1.3 Å from the plane", "such_places_per_nm2": 8.37, "r²SCAN": {"site_without_the_guest": {"neighbours": "11 Ru at a mean 2.65 Å", "Voronoi_volume_A3": 13.9}, "guest_to_neighbours_A": {"Ru": [2.64, 2.65, 2.65, 2.68, 2.68, 2.69, 2.69, 2.72, 2.72, 2.72, 2.72]}, "guest_Voronoi_volume_A3": 14.4, "largest_move_of_the_host_A": 0.05, "guest_Bader_charge_e": -0.28, "segregation_energy_eV": -0.32}}, {"form": "in place of Ru, 1.2 Å from the plane", "such_places_per_nm2": 8.37, "r²SCAN": {"site_without_the_guest": {"neighbours": "10 Ru at a mean 2.62 Å", "Voronoi_volume_A3": 13.9}, "guest_to_neighbours_A": {"Ru": [2.44, 2.63, 2.63, 2.64, 2.64, 2.67, 2.67, 2.72, 2.72, 2.74]}, "guest_Voronoi_volume_A3": 14.4, "largest_move_of_the_host_A": 0.07, "guest_Bader_charge_e": -0.29, "segregation_energy_eV": -0.24}}, {"form": "in place of Ru, 3.4 Å from the plane (the tightest site)", "such_places_per_nm2": 8.37, "r²SCAN": {"site_without_the_guest": {"neighbours": "12 Ru at a mean 2.66 Å", "Voronoi_volume_A3": 13.3}, "guest_to_neighbours_A": {"Ru": [2.65, 2.65, 2.65, 2.69, 2.69, 2.69, 2.69, 2.69, 2.69, 2.71, 2.73, 2.73]}, "guest_Voronoi_volume_A3": 13.7, "largest_move_of_the_host_A": 0.05, "guest_Bader_charge_e": -0.29, "segregation_energy_eV": -0.15}}, {"form": "in place of Ru, 2.2 Å from the plane", "such_places_per_nm2": 8.37, "r²SCAN": {"site_without_the_guest": {"neighbours": "12 Ru at a mean 2.67 Å", "Voronoi_volume_A3": 13.5}, "guest_to_neighbours_A": {"Ru": [2.65, 2.65, 2.67, 2.68, 2.68, 2.68, 2.69, 2.72, 2.72, 2.74, 2.74, 2.8]}, "guest_Voronoi_volume_A3": 13.9, "largest_move_of_the_host_A": 0.05, "guest_Bader_charge_e": -0.29, "segregation_energy_eV": -0.14}}, {"form": "in place of Ru, 2.4 Å from the plane", "such_places_per_nm2": 8.37, "r²SCAN": {"site_without_the_guest": {"neighbours": "12 Ru at a mean 2.69 Å", "Voronoi_volume_A3": 13.7}, "guest_to_neighbours_A": {"Ru": [2.63, 2.63, 2.65, 2.65, 2.71, 2.71, 2.73, 2.74, 2.76, 2.76, 2.82, 2.82]}, "guest_Voronoi_volume_A3": 14.1, "largest_move_of_the_host_A": 0.04, "guest_Bader_charge_e": -0.29, "segregation_energy_eV": -0.07}}], "lowest_form": {"segregation_energy_eV": {"r²SCAN": -0.58, "PBEsol": -0.54, "RPBE": -0.55}, "agreement": "The methods agree on the sign. In r²SCAN, PBEsol and RPBE the boundary binds the guest. They span 0.04 eV, or 7% of the largest."}, "cohesion": {"method": "The cell is parted at the weakest cut that was found for the clean boundary (others may be as weak) by 13 Å of vacuum, with a dipole correction, and relaxed. The change in the work of separation is the guest's energy on the faces less that in its lowest form at the boundary (Rice and Wang's measure), so a positive one strengthens it and a negative one embrittles it. This is ideal brittle parting, with no plasticity, and it matters only as far as the guest gathers there. r²SCAN relaxed 3 of the potential's forms on the faces.", "lab_check": "This sort passed its lab check, of the sign of a guest's effect on cohesion in metals. Most of those measurements are loose, and the size of the change is unchecked.", "doubts": ["Some of these results are doubtful; see the notes after them."], "with_the_guest_in_its_lowest_form_on_or_just_under_either_face": {"form": "in place of Ru, in the outermost plane of a face", "r²SCAN": {"site_without_the_guest": {"neighbours": "8 Ru at a mean 2.63 Å"}, "guest_to_neighbours_A": {"Ru": [2.67, 2.67, 2.68, 2.69, 2.74, 2.74, 2.75, 2.75]}, "largest_move_of_the_host_A": 0.05, "guest_Bader_charge_e": -0.3, "change_in_work_function_eV": 0.01, "segregation_energy_eV": -1.13}, "change_in_work_of_separation_eV_per_guest": {"r²SCAN": -0.55, "PBEsol": -0.55, "RPBE": -0.56}, "at_this_coverage": {"r²SCAN": {"J_m2": -0.12, "percent_of_the_clean_work": -2.2}}, "agreement": "The methods agree on the sign. In r²SCAN, PBEsol and RPBE it lowers the work of separation of the boundary. They span 0.01 eV, or 2% of the largest."}, "with_the_guest_left_where_that_cut_finds_it": {"form": "in place of Ru, in the outermost plane of a face", "r²SCAN": {"site_without_the_guest": {"neighbours": "8 Ru at a mean 2.63 Å"}, "guest_to_neighbours_A": {"Ru": [2.66, 2.71, 2.72, 2.72, 2.75, 2.75, 2.75, 2.75]}, "largest_move_of_the_host_A": 0.05, "guest_Bader_charge_e": -0.28, "change_in_work_function_eV": -0.02, "segregation_energy_eV": -1.1}, "change_in_work_of_separation_eV_per_guest": {"r²SCAN": -0.52, "PBEsol": -0.52, "RPBE": -0.54}, "at_this_coverage": {"r²SCAN": {"J_m2": -0.12, "percent_of_the_clean_work": -2.1}}, "agreement": "The methods agree on the sign. In r²SCAN, PBEsol and RPBE it lowers the work of this parting, which isn't the easiest. They span 0.02 eV, or 4% of the largest."}, "notes_on_the_results": {"doubts": ["In r²SCAN, on the faces, the cell without the guest is magnetic, which may be an artefact."]}}, "structure": {"about": "The lowest form at the boundary, relaxed in r²SCAN, in Å, from the guest outwards. The boundary is normal to z.", "cell": [[8.112, 0.0, 0.0], [-4.056, 8.84, 0.0], [0.0, 0.0, 25.071]], "atoms": "Pd 0.00 0.00 0.00; Ru 0.00 -2.44 1.17; Ru 0.00 -2.44 -1.17; Ru -1.38 2.33 0.00; Ru 1.39 2.33 0.00; Ru -2.74 0.04 0.00; Ru 2.75 0.04 0.00; Ru 0.01 1.71 -2.22; Ru 0.01 1.71 2.22; Ru -1.35 -0.56 -2.40; Ru -1.35 -0.56 2.40; Ru 1.36 -0.56 -2.40; Ru 1.36 -0.56 2.40; Ru -2.70 -2.41 1.18; Ru -2.70 -2.41 -1.18; Ru 2.70 -2.41 1.18; Ru 2.70 -2.41 -1.18; Ru -2.69 1.69 -2.21; Ru -2.69 1.69 2.21; Ru 2.70 1.69 2.21; Ru 2.70 1.69 -2.21; Ru 0.00 4.18 -1.32; Ru 0.00 4.18 1.32; Ru -4.05 2.32 0.00; Ru 4.06 -0.55 -2.37; Ru 4.06 -0.55 2.37; Ru -1.35 -3.03 -3.39; Ru -1.35 -3.03 3.39; Ru 1.36 -3.03 -3.39; Ru 1.36 -3.03 3.39; Ru 0.00 -1.17 -4.66; Ru 0.00 -1.17 4.66; Ru -1.35 1.09 -4.49; Ru -1.35 1.09 4.49; Ru 1.36 1.09 -4.49; Ru 1.36 1.09 4.49; Ru -2.70 4.18 1.33; Ru -2.70 4.18 -1.33; Ru -1.35 3.55 3.53; Ru -1.35 3.55 -3.53; Ru 1.35 3.55 -3.53; Ru 1.35 3.55 3.53; Ru -2.70 -1.16 -4.66; Ru -2.70 -1.16 4.66; Ru 2.70 -1.16 -4.66; Ru 2.70 -1.16 4.66; Ru 4.06 -3.02 -3.39; Ru 4.06 -3.02 3.39; Ru -4.05 1.09 -4.49; Ru -4.05 1.09 4.49; Ru -4.05 3.54 3.52; Ru -4.05 3.54 -3.52; Ru 0.00 2.93 -5.81; Ru 0.00 2.93 5.81; Ru 0.01 -3.66 -5.62; Ru 0.01 -3.66 5.62; Ru 0.01 0.47 -6.74; Ru 0.01 0.47 6.74; Ru -5.41 4.18 1.33; Ru -5.41 4.18 -1.33; Ru -2.70 2.93 5.81; Ru -2.70 2.93 -5.81; Ru 2.70 2.93 -5.81; Ru 2.71 2.93 5.81; Ru 2.71 -3.65 -5.62; Ru 2.71 -3.65 5.62; Ru -2.70 0.47 -6.73; Ru -2.70 0.47 6.73; Ru 2.71 0.47 -6.73; Ru 2.71 0.47 6.73; Ru -1.35 -1.79 6.92; Ru -1.35 -1.79 -6.92; Ru 1.35 -1.79 -6.92; Ru 1.36 -1.79 6.92; Ru 4.06 -1.79 -6.93; Ru 4.06 -1.79 6.93; Ru -1.35 2.31 -8.06; Ru -1.35 2.31 8.06; Ru 1.35 2.31 -8.06; Ru 1.36 2.31 8.06; Ru 5.41 -3.65 5.62; Ru 5.41 -3.65 -5.62; Ru -1.35 -4.28 -7.88; Ru -1.35 -4.28 7.88; Ru 1.36 -4.28 -7.88; Ru 1.36 -4.28 7.88; Ru -1.35 -0.15 -9.02; Ru -1.35 -0.15 9.02; Ru 1.36 -0.15 -9.02; Ru 1.36 -0.15 9.02; Ru -4.05 2.31 8.06; Ru -4.05 2.31 -8.06; Ru 0.00 -2.43 9.15; Ru 0.00 -2.43 -9.15; Ru -2.70 -2.43 9.15; Ru -2.70 -2.43 -9.15; Ru 4.06 -4.28 -7.88; Ru 4.06 -4.28 7.88; Ru 2.71 -2.43 -9.15; Ru 2.71 -2.43 9.15; Ru 4.06 -0.15 -9.02; Ru 4.06 -0.15 9.02; Ru 0.00 1.70 -10.33; Ru 0.00 1.70 10.33; Ru -2.70 1.70 -10.33; Ru -2.70 1.70 10.33; Ru 2.71 1.70 -10.33; Ru 2.71 1.70 10.33; Ru -1.35 3.95 -10.17; Ru -1.35 3.95 10.17; Ru 1.36 3.95 -10.17; Ru 1.36 3.95 10.17; Ru 0.01 -0.79 -11.20; Ru 0.01 -0.79 11.21; Ru -2.70 -0.79 -11.20; Ru -2.70 -0.79 11.21; Ru 2.71 -0.79 -11.20; Ru 2.71 -0.79 11.21; Ru -4.05 3.95 -10.17; Ru -4.05 3.95 10.17; Ru -1.35 -3.03 -11.36; Ru -1.35 -3.03 11.36; Ru 1.36 -3.03 -11.36; Ru 1.36 -3.03 11.36; Ru 4.06 -3.03 -11.36; Ru 4.06 -3.03 11.36; Ru -1.35 1.08 -12.54; Ru 1.36 1.08 -12.54; Ru 0.01 3.35 -12.54; Ru -4.05 1.08 -12.54; Ru -2.70 3.35 -12.54; Ru -5.40 3.35 -12.54"}, "run_times": ["relaxations with the learned potential PET-MAD, which propose the guest's sites, 3 runs (96 to 132 atoms): 105 to 187 s each on 16 vCPUs (AMD EPYC, Intel Xeon).", "r²SCAN relaxation, 12 runs (96 to 132 atoms): 79 to 560 s each on 8 vCPUs (AMD EPYC, AMD EPYC 9755).", "r²SCAN single point, with a search for lower electronic states, in the DFT code, 2 runs (96 atoms): 659 to 1,659 s each on 8 vCPUs (AMD EPYC, Intel Xeon).", "PBEsol stresses of the perfect crystal, for its lattice, in the DFT code (2 atoms): 13 s on 16 vCPUs (AMD EPYC).", "PBEsol single point, with a search for lower electronic states, in the DFT code, 2 runs (96 atoms): 295 to 1,427 s each on 8 vCPUs (AMD EPYC, Intel Xeon).", "RPBE stresses of the perfect crystal, for its lattice, in the DFT code (2 atoms): 13 s on 16 vCPUs (AMD EPYC).", "RPBE single point, with a search for lower electronic states, in the DFT code, 2 runs (96 atoms): 255 to 432 s each on 8 vCPUs (AMD EPYC).", "r²SCAN single point, with a search for lower electronic states, in the DFT code, 7 runs (132 atoms): 712 to 1,292 s each on 16 vCPUs (AMD EPYC, AMD EPYC 9755, Intel Xeon, Intel Xeon 6975P-C).", "PBEsol single point, with a search for lower electronic states, in the DFT code (132 atoms): 432 s on 16 vCPUs (Intel Xeon).", "PBEsol single point, with a search for lower electronic states, in the DFT code, 2 runs (132 atoms): 21 to 32 s each on one H200.", "RPBE single point, with a search for lower electronic states, in the DFT code (132 atoms): 392 s on 16 vCPUs (AMD EPYC).", "RPBE single point, with a search for lower electronic states, in the DFT code, 2 runs (132 atoms): 25 to 38 s each on one H200.", "r²SCAN relaxation, 5 runs (132 to 133 atoms): 428 to 1,426 s each on 16 vCPUs (AMD EPYC, AMD EPYC 9755, Intel Xeon Platinum 8175M).", "r²SCAN single point, with a search for lower electronic states, in the DFT code, in which at least one calculation stopped for want of memory (132 atoms): 4,248 s on 16 vCPUs (AMD EPYC).", "r²SCAN single point, with a search for lower electronic states, in the DFT code (132 atoms): 178 s on one H200.", "r²SCAN single point, with a search for lower electronic states, in the DFT code, 2 runs (132 atoms): 179 to 184 s each on one H100.", "PBEsol single point, with a search for lower electronic states, in the DFT code, 2 runs (132 atoms): 31 to 32 s each on one H100.", "RPBE single point, with a search for lower electronic states, in the DFT code, 2 runs (132 atoms): 34 to 35 s each on one H100."]}